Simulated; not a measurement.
{"formula": "Mg2TaN3", "space_group": "C2/m", "property": "Raman spectrum", "method": {"name": "harmonic modes at Γ, from force constants, Born charges and Raman tensors by perturbation theory in r²SCAN, with Placzek's formula for a powder's areas at 532 nm and 300 K, off resonance", "program": "The DFT code, with our own scripts for the modes, their symmetries and their areas", "known_error": "In our tests on 40 insulators, half of 110 measured Raman lines were met within 1.4%, and nine in ten within 7%; the line of largest area was the one that is measured strongest in 8 of 10 crystals (whose spectra we took from memory), and no efficiency was set against a measured one."}, "notes": ["Strongest means of largest area. Widths aren't calculated, and a narrow line may stand taller.", "Only a few kinds of bond are examined in naming a mode's motion, so it may also stretch others.", "Wavevectors q are in the reciprocal axes of the conventional cell. After ≡ comes the shortest equivalent one.", "The values leave out spin–orbit coupling.", "The remaining notes are on the crystal's structure and ground state.", "The gap in r²SCAN is typically 20 to 30% too narrow, by our tests."], "caution": "Some of these results are doubtful; see the notes after them.", "structure": {"cell": {"a": 5.35, "b": 9.251, "c": 5.351, "beta": 109.64}, "sites": [["Mg", "2a", 0, 0, 0], ["Mg", "2d", 0, 0.5, 0.5], ["Mg", "4g", 0, 0.3372, 0], ["Ta", "4h", 0, 0.168, 0.5], ["N", "4i", 0.2308, 0, 0.7377], ["N", "8j", 0.2479, 0.1743, 0.2672]], "relaxed_in": "r²SCAN", "starting_structure": "a guess, made by putting other elements into another crystal's structure, and relaxing or resizing it with learned potentials"}, "values": {"lines_allowed_by_symmetry": 15, "strongest_line_cm-1": 721, "strongest_line_percent_of_area": 47, "strongest_line_efficiency_1e-9_per_cm_per_sr": 1300, "total_efficiency_1e-9_per_cm_per_sr": 2700, "lines": [{"frequency_cm-1": 37, "symmetry": "Bg", "area_percent_of_strongest": null, "kinetic_energy_and_motion": "Ta 98%"}, {"frequency_cm-1": 205, "symmetry": "Bg", "area_percent_of_strongest": 7, "kinetic_energy_and_motion": "Ta 89%"}, {"frequency_cm-1": 206, "symmetry": "Ag", "area_percent_of_strongest": 12, "kinetic_energy_and_motion": "Ta 92%"}, {"frequency_cm-1": 293, "symmetry": "Bg", "area_percent_of_strongest": "<1", "kinetic_energy_and_motion": "Mg 97%"}, {"frequency_cm-1": 355, "symmetry": "Bg", "area_percent_of_strongest": 5, "kinetic_energy_and_motion": "Mg 88%"}, {"frequency_cm-1": 357, "symmetry": "Ag", "area_percent_of_strongest": 5, "kinetic_energy_and_motion": "Mg 91%"}, {"frequency_cm-1": 423, "symmetry": "Bg", "area_percent_of_strongest": 7, "kinetic_energy_and_motion": "N 98%; stretches Mg–N"}, {"frequency_cm-1": 442, "symmetry": "Ag", "area_percent_of_strongest": 10, "kinetic_energy_and_motion": "N 100%; stretches Mg–N"}, {"frequency_cm-1": 539, "symmetry": "Ag", "area_percent_of_strongest": 29, "kinetic_energy_and_motion": "N 100%; stretches Mg–N"}, {"frequency_cm-1": 543, "symmetry": "Bg", "area_percent_of_strongest": 4, "kinetic_energy_and_motion": "N 100%; stretches Ta–N and Mg–N"}, {"frequency_cm-1": 550, "symmetry": "Bg", "area_percent_of_strongest": 5, "kinetic_energy_and_motion": "N 100%; stretches Ta–N and Mg–N"}, {"frequency_cm-1": 562, "symmetry": "Ag", "area_percent_of_strongest": 9, "kinetic_energy_and_motion": "N 100%"}, {"frequency_cm-1": 588, "symmetry": "Bg", "area_percent_of_strongest": 8, "kinetic_energy_and_motion": "N 99%; stretches Ta–N and Mg–N"}, {"frequency_cm-1": 589, "symmetry": "Ag", "area_percent_of_strongest": 11, "kinetic_energy_and_motion": "N 100%; stretches Ta–N and Mg–N"}, {"frequency_cm-1": 721, "symmetry": "Ag", "area_percent_of_strongest": 100, "kinetic_energy_and_motion": "N 100%; stretches Ta–N and Mg–N"}], "optical_modes_by_where_symmetry_allows_them": {"Raman": "7Ag + 8Bg", "infrared": "7Au + 11Bu"}, "mean_electronic_permittivity": 7.3}, "ground_state": {"method": "r²SCAN", "program": "dft", "energy_above_hull_meV_per_atom": 0, "magnetic_order": "none"}, "notes_on_the_results": {"notes": ["Its lines under 50 cm⁻¹ aren't counted among the strongest, in the shares or in the efficiencies. They lie close to the laser's own line, and their areas go nearly as the inverse square of an unsure frequency. As calculated, and in percent of the strongest line above 50 cm⁻¹, the area is 26 at 37 cm⁻¹.", "In the vibration at 721 cm⁻¹, with the largest move of an atom taken as 0.1 Å, the first-order changes of length include +0.06 to +0.07 Å for Ta–N (2.09 to 2.12 Å long) and −0.07 to +0.02 Å for Mg–N (2.16 to 2.27 Å long, and changing most at 2.26).", "For the three strongest lines above 50 cm⁻¹, the sites with at least 15% of the kinetic energy are: N2 (68%) and N1 (32%) in the Ag line at 721 cm⁻¹; N2 (70%) and N1 (29%) in the Ag line at 539 cm⁻¹; Ta (92%) in the Ag line at 206 cm⁻¹. An element's sites are numbered in the structure's order.", "With a least direct gap of only 1.92 eV in r²SCAN, the Raman strengths are rough, and in our test a gap of 1.2 eV gave ZnO the wrong strongest line. They grow fast as a gap narrows, so any error in the gap shows in them, and a laser of 2.33 eV that is near the real gap, or above it, gives other strengths, by resonance.", "Its harmonic spectrum, by frozen waves, has a mode of 39i cm⁻¹ at the zone-boundary point q = (1, 0, 0) ≡ (0, 1, 0), so the crystal may distort at 0 K, and all of this is for the undistorted structure."]}, "run_times": {"this_property": ["r²SCAN DFPT Γ-point phonons, permittivity and Born charges with their ground state (12 atoms, 5×5×5 k-mesh, further k-points of its own for the field's response): 26 s on 16 vCPUs (AMD EPYC).", "r²SCAN DFPT Raman tensors and χ⁽²⁾ with their ground state (12 atoms, 5×5×5 k-mesh, 6×6×6 k-mesh for the density and further k-points of its own for the field's response): 78 s on 16 vCPUs (AMD EPYC).", "Together these used 28 vCPU-minutes."]}}